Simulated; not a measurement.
{"series": "Competing phases: a (hkl) superlattice of rutile TiO₂ and SnO₂, with 1 and 1 planes of cations in turn, stress-free", "what_changes": "the layers' plane", "about": "These values are gathered from the members' own records, and the series may have further members that aren't given here. A pair of members is compared in the methods that have both. The methods disagree on it if two put it in opposite orders, each by more than any stated margin, and it's otherwise too close to tell if one is within that margin. Signs are counted likewise. A percentage is null where the mean size is within the margin. Agreement between methods doesn't show that they're right.", "quantities": [{"quantity": "its energy over the compounds into which it could split, in meV per formula unit", "methods_and_checks": ["DFT in VASP at 0 K, in small ordered cells, from structures that the learned potential PET-MAD proposed. Each functional has its own relaxations, but for HSE06, which is on the r²SCAN+rVV10 structures. For such cells it has no check against measurements."], "members": [{"member": "(001)", "r²SCAN+rVV10": 53.4, "PBEsol": 52.7, "LDA": 59.0, "HSE06": 51.0}, {"member": "(100)", "r²SCAN+rVV10": 53.4, "PBEsol": 52.7, "LDA": 59.0, "HSE06": 51.0}, {"member": "(101)", "r²SCAN+rVV10": 115.2, "PBEsol": 122.3, "LDA": 132.9, "HSE06": 114.2}, {"member": "(110)", "r²SCAN+rVV10": 88.0, "PBEsol": 89.5, "LDA": 102.6, "HSE06": 82.8}], "agreement": {"margin": 1.5, "all methods": {"on_each_member's_sign": {"agree": 4, "disagree": 0}, "on_each_pair's_order": {"agree": 5, "disagree": 0, "too_close_to_tell": 1}}, "PBEsol against r²SCAN+rVV10": {"on_each_member's_sign": {"agree": 4, "disagree": 0}, "on_each_pair's_order": {"agree": 5, "disagree": 0, "too_close_to_tell": 1}, "mean_difference": 1.8, "mean_absolute_difference_as_percent_of_the_mean_size": 3.2, "mean_absolute_difference_in_changes_between_members_as_percent_of_their_mean_size": 11.6}, "LDA against r²SCAN+rVV10": {"on_each_member's_sign": {"agree": 4, "disagree": 0}, "on_each_pair's_order": {"agree": 5, "disagree": 0, "too_close_to_tell": 1}, "mean_difference": 10.9, "mean_absolute_difference_as_percent_of_the_mean_size": 14.0, "mean_absolute_difference_in_changes_between_members_as_percent_of_their_mean_size": 20.6}, "HSE06 against r²SCAN+rVV10": {"on_each_member's_sign": {"agree": 4, "disagree": 0}, "on_each_pair's_order": {"agree": 5, "disagree": 0, "too_close_to_tell": 1}, "mean_difference": -2.75, "mean_absolute_difference_as_percent_of_the_mean_size": 3.5, "mean_absolute_difference_in_changes_between_members_as_percent_of_their_mean_size": 5.7}}}]}